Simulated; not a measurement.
{"formula": "BaSr17", "space_group": "C2/m", "property": "Bader charges", "method": {"name": "r²SCAN, with Bader's analysis of the density", "program": "our DFT code", "known_error": "In our tests on over 100 crystals, our DFT code's and VASP's mean charges of an element differed by 0.01 e in the median, and by about 0.3 e at most, in perchlorates, where our DFT code's match a calculation with all the electrons."}, "notes": ["A Bader charge is not an oxidation state: in a salt it's usually smaller, and in an alloy it also counts how the atoms share the space.", "Our own script averages the atoms' charges, and gives any maximum of the density on a bond between two like atoms of a non-metal or metalloid to those atoms.", "Electrons between the atoms, as in an electride, count as an atom's unless the density has a maximum there."], "caution": "Some of these results are doubtful; see the notes after them.", "structure": {"cell": {"a": 7.463, "b": 12.929, "c": 21.725, "beta": 96.57}, "sites": [["Ba", "2a", 0, 0, 0], ["Sr", "2d", 0, 0.5, 0.5], ["Sr", "4g", 0, 0.3333, 0], ["Sr", "4h", 0, 0.1665, 0.5], ["Sr", "4i", 0.1109, 0, 0.3333], ["Sr", "4i", 0.2807, 0, 0.8328], ["Sr", "8j", 0.1111, 0.3333, 0.334], ["Sr", "8j", 0.2231, 0.1679, 0.1672]], "relaxed_in": "r²SCAN", "starting_structure": "a guess, made by putting other elements into another crystal's structure, and relaxing or resizing it with learned potentials"}, "values": {"mean_charges_e": {"Ba": 0.36, "Sr": null}, "mean_basin_volumes_Å3": {"Ba": 53.5, "Sr": 54.5}, "electrons_outside_the_atoms_per_formula_unit": null}, "ground_state": {"method": "r²SCAN", "program": "our DFT code", "energy_above_hull_meV_per_atom": 0, "magnetic_order": "antiferromagnetic"}, "notes_on_the_results": {"notes": ["The density has maxima away from the nuclei, whose 2.54 electrons per formula unit belong to no atom.", "Some are so faint that a small change of the density could remove them. Sr has +0.13 e with them and about −0.02 without, so its charge is not settled.", "The basins leave out 6% of the cell, where the density is under 0.001 electrons per bohr³ or belongs to no atom.", "The remaining notes are on the crystal's structure and ground state.", "DFT often gives a metal weak moments that the real one lacks, so this one's may not be real."]}, "run_times": {"this_property": ["Our DFT code, r²SCAN single point with Bader charges (36 atoms, 48 k-points, spin-polarised): 64 min on 16 vCPUs (AMD EPYC).", "Our DFT code, r²SCAN single point with Bader charges (36 atoms, 48 k-points, spin-polarised): 2.1 h on 32 vCPUs (Intel Xeon).", "Our DFT code, r²SCAN single point with Bader charges, with its SCF unconverged (36 atoms, 48 k-points, spin-polarised): 89 min on 16 vCPUs (AMD EPYC).", "Together these used 109 vCPU-hours."]}}